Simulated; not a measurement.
{"series": "On bare β-Ga₂O₃(010), one Ga atom takes 3 Cl and then one PEt₃ after another", "what_changes": "their number", "about": "These values are gathered from the members' own records, and the series may have further members that aren't given here. A pair of members is compared in the methods that have both. The methods disagree on it if two put it in opposite orders, each by more than any stated margin, and it's otherwise too close to tell if one is within that margin. Signs are counted likewise. A percentage is null where the mean size is within the margin. Agreement between methods doesn't show that they're right.", "quantities": [{"quantity": "the energy to take up the last ligand, in eV", "methods_and_checks": ["A model of a step in thermal atomic layer etching. Materials and reagents are varied systematically, so this pair needn't be a known or workable etch. Each value is the energy of its equation's right side less the left, so a large positive one is a very unfavourable step. What isn't in square brackets is a gas. Each gas is the one written molecule, though some would condense or form dimers, as those of Al and Ga do strongly. Plane-wave PAW DFT, with no zero-point terms. Learned potentials proposed the structures, r²SCAN+rVV10 converged them, and any other method is a single point on those. RPBE has no dispersion term, so can put a state that dispersion binds, as it does a large adsorbed molecule, far too high. This sort of step hasn't been checked against measurements on surfaces. With two or more ligands on the atom, one search alone can miss a far lower form. "], "members": [{"member": "1", "note": "[Ga with 3 Cl, 3 H] + PEt₃ → [Ga with 3 Cl and 1 PEt₃, 3 H]. With 3 Cl, 1 of the surface's own O has changed site. That state's energy includes this, on which the methods can differ much. With 3 Cl, the Ga atom has moved 3.7 Å from its site, and is already partly removed. With 3 Cl and 1 PEt₃, 2 of the surface's own O have changed site. That state's energy includes this, on which the methods can differ much. With 3 Cl and 1 PEt₃, the Ga atom has moved 4.2 Å from its site, and is already partly removed. With 3 Cl and 1 PEt₃, a ligand is mainly bonded to a neighbouring Ga atom. PEt₃ is triethylphosphine. By a learned potential, the surface with 3 Cl and 1 PEt₃ on its Ga atom and 3 H on its O atoms is metastable by about 0.8 eV. The whole face can rebuild to a lower form.", "r²SCAN+rVV10": -1.25, "HSE06-D3(BJ)": -1.29, "rev-vdW-DF2": -1.14, "RPBE": -0.17, "ωB97M-V": -1.24}, {"member": "2", "note": "[Ga with 3 Cl and 1 PEt₃, 3 H] + PEt₃ → [Ga with 3 Cl and 2 PEt₃, 3 H]. With 3 Cl and 1 PEt₃, 2 of the surface's own O have changed site. That state's energy includes this, on which the methods can differ much. With 3 Cl and 1 PEt₃, the Ga atom has moved 4.2 Å from its site, and is already partly removed. With 3 Cl and 1 PEt₃, a ligand is mainly bonded to a neighbouring Ga atom. With 3 Cl and 2 PEt₃, 1 of the surface's own O has changed site. That state's energy includes this, on which the methods can differ much. With 3 Cl and 2 PEt₃, the Ga atom has moved 3.4 Å from its site, and is already partly removed. PEt₃ is triethylphosphine. By a learned potential, the surface with 3 Cl and 2 PEt₃ on its Ga atom and 3 H on its O atoms is metastable by about 2.1 eV. The whole face can rebuild to a lower form. Its own record lists a doubt.", "r²SCAN+rVV10": -0.47, "HSE06-D3(BJ)": -0.61, "rev-vdW-DF2": -0.36, "ωB97M-V": -0.51}]}, {"quantity": "the energy for the atom to leave with its ligands, in eV", "methods_and_checks": ["A model of a step in thermal atomic layer etching. Materials and reagents are varied systematically, so this pair needn't be a known or workable etch. Each value is the energy of its equation's right side less the left, so a large positive one is a very unfavourable step. What isn't in square brackets is a gas. Each gas is the one written molecule, though some would condense or form dimers, as those of Al and Ga do strongly. Plane-wave PAW DFT, with no zero-point terms. Learned potentials proposed the structures, r²SCAN+rVV10 converged them, and any other method is a single point on those. RPBE has no dispersion term, so can put a state that dispersion binds, as it does a large adsorbed molecule, far too high. This sort of step hasn't been checked against measurements on surfaces. With two or more ligands on the atom, one search alone can miss a far lower form. "], "members": [{"member": "1", "note": "[Ga with 3 Cl and 1 PEt₃, 3 H] → [vacancy, 3 H] + GaCl₃(PEt₃). With 3 Cl and 1 PEt₃, 2 of the surface's own O have changed site. That state's energy includes this, on which the methods can differ much. With 3 Cl and 1 PEt₃, the Ga atom has moved 4.2 Å from its site, and is already partly removed. With 3 Cl and 1 PEt₃, a ligand is mainly bonded to a neighbouring Ga atom. Around the vacancy, 1 of the surface's own O has changed site. That state's energy includes this, on which the methods can differ much. By a learned potential, the surface with 3 Cl and 1 PEt₃ on its Ga atom and 3 H on its O atoms is metastable by about 0.8 eV. The whole face can rebuild to a lower form.", "r²SCAN+rVV10": 3.24, "HSE06-D3(BJ)": 3.26, "rev-vdW-DF2": 2.68, "RPBE": 0.71, "ωB97M-V": 3.23}, {"member": "2", "note": "[Ga with 3 Cl and 2 PEt₃, 3 H] → [vacancy, 3 H] + GaCl₃(PEt₃)₂. With 3 Cl and 2 PEt₃, 1 of the surface's own O has changed site. That state's energy includes this, on which the methods can differ much. With 3 Cl and 2 PEt₃, the Ga atom has moved 3.4 Å from its site, and is already partly removed. Around the vacancy, 1 of the surface's own O has changed site. That state's energy includes this, on which the methods can differ much. By a learned potential, the surface with 3 Cl and 2 PEt₃ on its Ga atom and 3 H on its O atoms is metastable by about 2.1 eV. The whole face can rebuild to a lower form. Its own record lists a doubt.", "r²SCAN+rVV10": 3.07, "HSE06-D3(BJ)": 3.22, "rev-vdW-DF2": 2.48, "ωB97M-V": 3.16}]}, {"quantity": "the energy of the whole removal from this site, in eV", "methods_and_checks": ["A model of a step in thermal atomic layer etching. Materials and reagents are varied systematically, so this pair needn't be a known or workable etch. Each value is the energy of its equation's right side less the left, so a large positive one is a very unfavourable step. What isn't in square brackets is a gas. Each gas is the one written molecule, though some would condense or form dimers, as those of Al and Ga do strongly. Plane-wave PAW DFT, with no zero-point terms. Learned potentials proposed the structures, r²SCAN+rVV10 converged them, and any other method is a single point on those. RPBE has no dispersion term, so can put a state that dispersion binds, as it does a large adsorbed molecule, far too high. This sort of step hasn't been checked against measurements on surfaces. With two or more ligands on the atom, one search alone can miss a far lower form. "], "members": [{"member": "1", "note": "[surface] + 3 HCl + PEt₃ → [vacancy, 3 H] + GaCl₃(PEt₃). Around the vacancy, 1 of the surface's own O has changed site. That state's energy includes this, on which the methods can differ much. The whole face can rebuild to a lower form.", "r²SCAN+rVV10": -5.74, "HSE06-D3(BJ)": -5.81, "rev-vdW-DF2": -5.33, "RPBE": -5.12, "ωB97M-V": -5.59}, {"member": "2", "note": "[surface] + 3 HCl + 2 PEt₃ → [vacancy, 3 H] + GaCl₃(PEt₃)₂. Around the vacancy, 1 of the surface's own O has changed site. That state's energy includes this, on which the methods can differ much. The whole face can rebuild to a lower form. Its own record lists a doubt.", "r²SCAN+rVV10": -6.38, "HSE06-D3(BJ)": -6.46, "rev-vdW-DF2": -5.89, "RPBE": -5.0, "ωB97M-V": -6.18}], "agreement": {"margin": 0.03, "all methods but RPBE": {"on_each_member's_sign": {"agree": 2, "disagree": 0}, "on_each_pair's_order": {"agree": 1, "disagree": 0}}, "all methods": {"on_each_member's_sign": {"agree": 2, "disagree": 0}, "on_each_pair's_order": {"agree": 0, "disagree": 1}}, "HSE06-D3(BJ) against r²SCAN+rVV10": {"on_each_member's_sign": {"agree": 2, "disagree": 0}, "on_each_pair's_order": {"agree": 1, "disagree": 0}, "mean_difference": -0.075, "mean_absolute_difference_as_percent_of_the_mean_size": 1.2, "mean_absolute_difference_in_changes_between_members_as_percent_of_their_mean_size": 1.6}, "rev-vdW-DF2 against r²SCAN+rVV10": {"on_each_member's_sign": {"agree": 2, "disagree": 0}, "on_each_pair's_order": {"agree": 1, "disagree": 0}, "mean_difference": 0.45, "mean_absolute_difference_as_percent_of_the_mean_size": 7.4, "mean_absolute_difference_in_changes_between_members_as_percent_of_their_mean_size": 12.5}, "ωB97M-V against r²SCAN+rVV10": {"on_each_member's_sign": {"agree": 2, "disagree": 0}, "on_each_pair's_order": {"agree": 1, "disagree": 0}, "mean_difference": 0.175, "mean_absolute_difference_as_percent_of_the_mean_size": 2.9, "mean_absolute_difference_in_changes_between_members_as_percent_of_their_mean_size": 7.8}, "RPBE against r²SCAN+rVV10": {"on_each_member's_sign": {"agree": 2, "disagree": 0}, "on_each_pair's_order": {"agree": 0, "disagree": 1}, "mean_difference": 1.0, "mean_absolute_difference_as_percent_of_the_mean_size": 16.5, "mean_absolute_difference_in_changes_between_members_as_percent_of_their_mean_size": 118.8}}}, {"quantity": "the energy of the whole removal from the bulk crystal, in eV", "methods_and_checks": ["A model of a step in thermal atomic layer etching. Materials and reagents are varied systematically, so this pair needn't be a known or workable etch. Each value is the energy of its equation's right side less the left, so a large positive one is a very unfavourable step. What isn't in square brackets is a gas. Each gas is the one written molecule, though some would condense or form dimers, as those of Al and Ga do strongly. Plane-wave PAW DFT, with no zero-point terms. Learned potentials proposed the structures, r²SCAN+rVV10 converged them, and any other method is a single point on those. RPBE has no dispersion term, so can put a state that dispersion binds, as it does a large adsorbed molecule, far too high. This sort of step hasn't been checked against measurements on surfaces. With two or more ligands on the atom, one search alone can miss a far lower form. "], "members": [{"member": "1", "note": "[Ga's share of the crystal] + 3 HCl + PEt₃ → GaCl₃(PEt₃) + 1.5 H₂O.", "r²SCAN+rVV10": -1.76, "HSE06-D3(BJ)": -1.94, "rev-vdW-DF2": -1.81, "RPBE": -2.2, "ωB97M-V": -1.66}, {"member": "2", "note": "[Ga's share of the crystal] + 3 HCl + 2 PEt₃ → GaCl₃(PEt₃)₂ + 1.5 H₂O. Its own record lists a doubt.", "r²SCAN+rVV10": -2.4, "HSE06-D3(BJ)": -2.58, "rev-vdW-DF2": -2.37, "RPBE": -2.08, "ωB97M-V": -2.24}], "agreement": {"margin": 0.03, "all methods but RPBE": {"on_each_member's_sign": {"agree": 2, "disagree": 0}, "on_each_pair's_order": {"agree": 1, "disagree": 0}}, "all methods": {"on_each_member's_sign": {"agree": 2, "disagree": 0}, "on_each_pair's_order": {"agree": 0, "disagree": 1}}, "HSE06-D3(BJ) against r²SCAN+rVV10": {"on_each_member's_sign": {"agree": 2, "disagree": 0}, "on_each_pair's_order": {"agree": 1, "disagree": 0}, "mean_difference": -0.18, "mean_absolute_difference_as_percent_of_the_mean_size": 8.7, "mean_absolute_difference_in_changes_between_members_as_percent_of_their_mean_size": 0.0}, "rev-vdW-DF2 against r²SCAN+rVV10": {"on_each_member's_sign": {"agree": 2, "disagree": 0}, "on_each_pair's_order": {"agree": 1, "disagree": 0}, "mean_difference": -0.01, "mean_absolute_difference_as_percent_of_the_mean_size": 1.9, "mean_absolute_difference_in_changes_between_members_as_percent_of_their_mean_size": 12.5}, "ωB97M-V against r²SCAN+rVV10": {"on_each_member's_sign": {"agree": 2, "disagree": 0}, "on_each_pair's_order": {"agree": 1, "disagree": 0}, "mean_difference": 0.13, "mean_absolute_difference_as_percent_of_the_mean_size": 6.2, "mean_absolute_difference_in_changes_between_members_as_percent_of_their_mean_size": 9.4}, "RPBE against r²SCAN+rVV10": {"on_each_member's_sign": {"agree": 2, "disagree": 0}, "on_each_pair's_order": {"agree": 0, "disagree": 1}, "mean_difference": -0.06, "mean_absolute_difference_as_percent_of_the_mean_size": 18.3, "mean_absolute_difference_in_changes_between_members_as_percent_of_their_mean_size": 118.8}}}]}